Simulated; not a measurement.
{"material": "R-3m RbHoSe₂(10-11) on I-42d AgGaS₂(110)", "family": "junctions of semiconductors and insulators", "design": {"substrate": "AgGaS2", "film": "RbHoSe2", "fit": 1}, "method": "One abrupt interface between two stoichiometric slabs in vacuum, at 0 K, with the film strained to the substrate. Indices are on the axes of each space group's standard setting. Each crystal was relaxed beforehand in r²SCAN+rVV10 in VASP. The learned potential PET-MAD ranked its faces and endings, and with D3 chose the arrangement, and but for magnetic metals and some other magnets set the film's thinning and inner displacements and each slab's far face, which DFT holds as they are. r²SCAN+rVV10 in our DFT code (PAW, 480 eV, dipole correction) relaxed up to 6 Å on each side of the interface, and the same atoms of each slab alone, for up to three pairs of endings. The values are those of the pair with the highest work of separation less the cost of its two cuts, which is the potential's less what the bare slabs gain in DFT. Band edges are those of the unstrained bulk crystals in HSE06, plus any spin–orbit shift from r²SCAN in VASP, lined up by the atoms' potentials in each slab's middle, and followed to the interface along any field there.", "check_against_measurements": {"summary": "The valence offsets were compared with published measurements on 103 pairs, whatever face was measured, and the conduction offsets on 40, many of them derived from measured gaps. They were 0.91 and 0.93 eV off (root mean square). Half of the valence offsets were within 0.38 eV, but 19 missed by over 1 eV, and the worst by 3.9 eV. Sorted afterwards, those with a face that is said to be made neutral by a partly filled plane, or with a warning of a field, did no better than predicting no change, and those with a gap of over 6 eV were about 1.2 eV off. The work and the dipole are unchecked. About a fifth of the library was added after this comparison: most of its magnets, ordered alloys and semimetals, every crystal of over 24 atoms, and those with Pr, Nd or a noble gas.", "properties": {"valence offset": {"bar": "missed, with a mean error in a change of 0.92 eV, against a bar of 0.35 and 1.76 for predicting no change", "least_change_taken_as_resolved": "0.95 eV"}, "conduction offset": {"bar": "missed, with a mean error in a change of 0.70 eV, against a bar of 0.35 and 1.42 for predicting no change", "least_change_taken_as_resolved": "0.95 eV"}}}, "known_limit": "Where our DFT code holds a lanthanide's 4f shell in the core, it uses pslibrary's PAW files with an added f projector. That projector was set by agreement with VASP, so a repeat in VASP isn't wholly independent. Our DFT code often warns that a k-mesh, which is shifted off Γ, lacks the crystal's symmetry. For 107 bulk crystals with that warning, the HSE06 gaps were within 0.1 eV of VASP's. Its effect on the slabs is untested.", "warnings": ["The 4f electrons of Ho are held in the core, as for a trivalent atom, by pslibrary's PAW files with an added f projector that was set by agreement with VASP.", "Nothing tests how far the two crystals would react in time, or whether this interface could be grown. Other faces, endings or oxygen contents can give very different values."], "caution": "Some of these results are doubtful; see the notes after them.", "substrate": {"formula": "AgGaS2", "space_group": "I-42d", "lattice_lengths_A": [5.735, 5.735, 10.313], "face": "(110)", "cells_in_the_ending": 1, "outer_planes_before_relaxing": "AgGaS, S at 0.3 Å, AgGaS at 2.1 Å, S at 2.3 Å", "on_the_relaxed_bare_face": "each element's outermost atom lies at a depth of 0.0 Å for S, 1.0 Å for Ag and 1.0 Å for Ga", "hse06_gap_eV": 2.27, "r2scan_rvv10_gap_without_spin_orbit_coupling_eV": 1.56, "spin_orbit_coupling_included": true, "bare_ionisation_energy_eV": 6.52, "bare_electron_affinity_eV": 4.25}, "film": {"formula": "RbHoSe2", "space_group": "R-3m", "lattice_lengths_A": [4.176, 4.176, 23.696], "face": "(10-11)", "cells_in_the_ending": 2, "outer_planes_before_relaxing": "Rb, Se₂ at 0.8 Å, Ho₂ at 1.8 Å, Se₂ at 2.7 Å", "on_the_relaxed_bare_face": "each element's outermost atom lies at a depth of 0.0 Å for Rb, 1.0 Å for Se and 2.3 Å for Ho", "note": "The lattice lengths are the unstrained crystal's, and the bare levels the strained film's.", "hse06_gap_eV": 2.56, "r2scan_rvv10_gap_without_spin_orbit_coupling_eV": 2.26, "spin_orbit_coupling_included": true, "bare_ionisation_energy_eV": 4.34, "bare_electron_affinity_eV": 1.78}, "fit": "4 cells of RbHoSe₂(10-11) on 3 of AgGaS₂(110), with [1-210] along [1-10], in 125.5 Å² and 228 atoms; the film is strained by −2.9% and −3.2% in the plane and +1.6% along its normal", "values": {"valence_offset_eV": 0.19, "conduction_offset_eV": 0.48, "work_of_separation_J_per_m2": 0.44, "shortest_distance_across_A": 2.43, "interface_dipole_eV": -1.99, "alignment": "staggered (type II), with the lower conduction edge in AgGaS₂ and the higher valence edge in RbHoSe₂"}, "standard_errors": {}, "definitions": {"valence_offset_eV": "The film's valence edge less the substrate's.", "conduction_offset_eV": "The film's conduction edge less the substrate's.", "work_of_separation_J_per_m2": "The energy to part the interface into two relaxed slabs, with the film still strained.", "shortest_distance_across_A": "The shortest distance between an atom of the substrate and one of the film.", "interface_dipole_eV": "How far joining raises the film's levels against the substrate's, from where a common vacuum level puts them."}, "search": ["the learned potential PET-MAD, with D3's dispersion, relaxed 32 placings, and has a work of separation of 0.39 J/m² for this one", "AgGaS₂ ends, before relaxing and in one cell of its face, in AgGaS, S at 0.3 Å, AgGaS at 2.1 Å, S at 2.3 Å", "RbHoSe₂(10-11) is made neutral by a partly filled outer plane, and ends, before relaxing and in 2 cells of its face, in Rb, Se₂ at 0.8 Å, Ho₂ at 1.8 Å, Se₂ at 2.7 Å", "the potential has no spin, and was given Y in place of Ho"], "other_endings": [], "bonding": "shortest distance across 2.43 Å (Se–Ga, the film's atom first); contacts within 1.17 times their covalent radii and 0.7 Å of both atoms' shortest: Se–Ga 1.6 per nm² at 2.43–2.44 Å, Se–Ag 1.6 per nm² at 2.68–3.06 Å, Ho–S 1.6 per nm² at 2.84–3.01 Å, Rb–S 4.0 per nm² at 2.96–3.70 Å, Rb–Ag 1.6 per nm² at 3.30–3.35 Å, Rb–Ga 0.8 per nm² at 3.65 Å", "structure": {"cell_A": [[5.013, 6.375, 0.0], [-14.667, 6.375, 0.0], [0.0, 0.0, 60.48]], "symbols": "S Ag Ga S S Ag Ga S S Ag Ga S S Ag Ga S S Ag Ga S S Ag Ga S S Ag Ga S S Ag Ga S S Ag Ga S S Ag Ga S S Ag Ga S S Ag Ga S S Ag Ga S S Ag Ga S S Ag Ga S S Ag Ga S S Ag Ga S S Ag Ga S S Ag Ga S S Ag Ga S S Ag Ga S S Ag Ga S S Ag Ga S S Ag Ga S S Ag Ga S S Ag Ga S S Ag Ga S S Ag Ga S S Ag Ga S S Ag Ga S S Ag Ga S S Ag Ga S S Ag Ga S Rb Se Se Ho Ho Se Se Rb Rb Se Se Ho Ho Se Se Rb Rb Se Se Ho Ho Se Se Rb Rb Se Se Ho Ho Se Se Rb Rb Se Se Ho Ho Se Se Rb Rb Se Se Ho Ho Se Se Rb Rb Se Se Ho Ho Se Se Rb Rb Se Se Ho Ho Se Se Rb Rb Se Se Ho Ho Se Se Rb Rb Se Se Ho Ho Se Se Rb Rb Se Se Ho Ho Se Se Rb Rb Se Se Ho Ho Se Se Rb", "substrate_atoms": 132, "positions_from_the_learned_potential_A": [[-10.27, 5.71, 7.81], [-5.84, 9.91, 8.79], [-8.57, 6.54, 8.84], [-8.06, 8.69, 8.47], [-8.67, 11.9, 10.23], [-4.6, 6.26, 10.12], [-8.9, 9.62, 10.36], [-4.47, 8.81, 10.58], [-7.79, 8.91, 12.24], [-8.13, 6.39, 12.42], [-5.61, 9.56, 12.4], [-10.49, 5.46, 12.51], [-4.68, 8.64, 14.27], [-8.88, 9.56, 14.42], [-4.83, 6.38, 14.42], [-8.55, 12.07, 14.58], [-10.28, 5.7, 16.3], [-5.6, 9.56, 16.45], [-8.11, 6.38, 16.45], [-7.96, 8.64, 16.6], [-8.74, 11.83, 18.32], [-4.83, 6.38, 18.48], [-8.88, 9.56, 18.48], [-4.49, 8.89, 18.63], [-7.77, 8.89, 20.35], [-8.11, 6.38, 20.51], [-5.6, 9.56, 20.51], [-10.47, 5.46, 20.66], [-4.68, 8.64, 22.38], [-8.88, 9.56, 22.53], [-4.83, 6.38, 22.53], [-8.55, 12.07, 22.69], [-10.32, 5.74, 24.51], [-5.57, 9.58, 24.64], [-8.12, 6.35, 24.59], [-7.95, 8.62, 24.73], [-8.59, 11.75, 26.47], [-4.86, 6.19, 26.89], [-8.86, 9.45, 26.65], [-4.61, 8.8, 26.94], [-7.94, 8.55, 28.53], [-8.42, 6.0, 28.98], [-5.81, 9.32, 28.87], [-10.85, 5.13, 29.45], [2.85, 5.71, 7.81], [2.27, 3.53, 8.79], [4.55, 6.54, 8.84], [0.04, 2.32, 8.47], [-0.56, 5.52, 10.23], [-11.16, 6.26, 10.12], [-0.79, 3.25, 10.36], [-11.03, 8.81, 10.58], [0.32, 2.53, 12.24], [-0.02, 0.02, 12.42], [2.5, 3.18, 12.4], [2.63, 5.46, 12.51], [-11.24, 8.64, 14.27], [-0.77, 3.19, 14.42], [-11.39, 6.38, 14.42], [-0.44, 5.7, 14.58], [2.84, 5.7, 16.3], [2.51, 3.19, 16.45], [0.0, 0.0, 16.45], [0.14, 2.27, 16.6], [-0.63, 5.46, 18.32], [-11.39, 6.38, 18.48], [-0.77, 3.19, 18.48], [-11.05, 8.89, 18.63], [0.33, 2.51, 20.35], [0.0, 0.0, 20.51], [2.51, 3.19, 20.51], [2.65, 5.46, 20.66], [-11.24, 8.64, 22.38], [-0.77, 3.19, 22.53], [-11.39, 6.38, 22.53], [-0.44, 5.7, 22.69], [2.95, 5.62, 24.33], [-12.04, 9.48, 24.65], [-9.56, 12.7, 24.61], [0.24, 2.24, 24.66], [-0.46, 5.59, 26.19], [-11.17, 6.18, 27.1], [-0.71, 3.34, 26.42], [-11.05, 8.8, 26.9], [0.31, 3.04, 28.42], [-0.08, 0.63, 28.07], [2.32, 3.93, 27.99], [2.76, 5.91, 28.71], [-3.71, 5.71, 7.81], [-4.29, 3.53, 8.79], [-2.01, 6.54, 8.84], [-1.5, 8.69, 8.47], [-7.12, 5.52, 10.23], [1.96, 6.26, 10.12], [-7.35, 3.25, 10.36], [-2.92, 2.44, 10.58], [-1.23, 8.91, 12.24], [-1.57, 6.39, 12.42], [-4.06, 3.18, 12.4], [-3.93, 5.46, 12.51], [-3.14, 2.27, 14.27], [-7.33, 3.19, 14.42], [1.73, 6.38, 14.42], [-7.0, 5.7, 14.58], [-3.72, 5.7, 16.3], [-4.05, 3.19, 16.45], [-1.55, 6.38, 16.45], [-1.4, 8.64, 16.6], [-7.19, 5.46, 18.32], [1.73, 6.38, 18.48], [-7.33, 3.19, 18.48], [-2.95, 2.51, 18.63], [-1.21, 8.89, 20.35], [-1.55, 6.38, 20.51], [-4.05, 3.19, 20.51], [-3.91, 5.46, 20.66], [-3.14, 2.27, 22.38], [-2.32, 9.56, 22.53], [1.73, 6.38, 22.53], [-7.0, 5.7, 22.69], [-3.79, 5.79, 24.48], [-4.23, 3.29, 24.39], [-1.61, 6.47, 24.46], [-1.52, 8.73, 24.7], [-7.32, 5.45, 26.58], [1.94, 6.4, 26.45], [-2.47, 9.55, 26.61], [-2.86, 2.59, 26.46], [-1.04, 8.77, 28.18], [-2.05, 6.2, 27.89], [-4.2, 3.59, 27.91], [-3.88, 5.32, 29.17], [2.97, 6.71, 52.67], [-11.11, 10.02, 51.62], [-13.56, 6.76, 51.69], [-3.91, 4.36, 50.42], [-1.4, 7.51, 50.39], [1.35, 7.96, 49.66], [-1.2, 4.78, 49.62], [1.98, 4.83, 48.87], [-0.47, 1.69, 48.92], [-12.0, 8.11, 47.81], [-9.48, 11.32, 47.8], [-4.49, 2.22, 46.93], [-2.0, 5.41, 46.92], [0.6, 5.95, 45.91], [-1.91, 2.76, 45.91], [1.27, 2.86, 45.08], [3.77, 6.05, 45.08], [-5.4, 2.96, 44.26], [-2.9, 6.15, 44.26], [-0.32, 6.68, 43.27], [-2.82, 3.49, 43.27], [-0.24, 4.03, 42.28], [2.27, 7.22, 42.28], [0.43, 0.94, 41.45], [2.94, 4.13, 41.45], [-1.23, 7.41, 40.63], [-3.73, 4.23, 40.63], [-1.15, 4.76, 39.64], [1.35, 7.95, 39.64], [-1.08, 2.11, 38.65], [1.43, 5.3, 38.65], [-10.06, 11.77, 37.82], [-12.57, 8.58, 37.82], [-2.07, 5.49, 36.99], [-4.57, 2.31, 36.99], [-2.0, 2.84, 35.97], [0.52, 6.01, 36.0], [3.18, 6.51, 35.14], [0.65, 3.31, 35.16], [-10.78, 9.82, 34.24], [-13.28, 6.67, 34.06], [-2.83, 3.39, 33.29], [-0.32, 6.59, 33.32], [2.41, 6.98, 32.51], [-0.12, 3.78, 32.53], [2.34, 4.35, 31.64], [-0.24, 1.29, 31.38], [-9.24, 10.94, 30.36], [-4.37, 9.9, 52.67], [-3.77, 6.83, 51.62], [-6.22, 3.57, 51.69], [-11.24, 7.55, 50.42], [-8.73, 10.7, 50.39], [-5.98, 11.15, 49.66], [-8.54, 7.97, 49.62], [-5.36, 8.02, 48.87], [-7.8, 4.87, 48.92], [-4.66, 4.92, 47.81], [-2.15, 8.13, 47.8], [-11.82, 5.4, 46.93], [-9.33, 8.6, 46.92], [-6.73, 9.14, 45.91], [-9.24, 5.95, 45.91], [-6.07, 6.05, 45.08], [-3.56, 9.24, 45.08], [-12.74, 6.15, 44.26], [-10.23, 9.33, 44.26], [-7.65, 9.87, 43.27], [-10.16, 6.68, 43.27], [-7.57, 7.22, 42.28], [-5.06, 10.41, 42.28], [-6.9, 4.13, 41.45], [-4.4, 7.32, 41.45], [-8.56, 10.6, 40.63], [-11.07, 7.41, 40.63], [-8.49, 7.95, 39.64], [-5.98, 11.14, 39.64], [-8.41, 5.3, 38.65], [-5.9, 8.49, 38.65], [-2.73, 8.58, 37.82], [-5.24, 5.4, 37.82], [-9.4, 8.68, 36.99], [-11.91, 5.49, 36.99], [-9.31, 6.01, 35.95], [-6.77, 9.25, 35.94], [-4.19, 9.75, 34.87], [-6.65, 6.56, 35.02], [-3.56, 6.55, 33.93], [-6.0, 3.43, 34.03], [-10.11, 6.84, 33.29], [-7.62, 9.96, 33.27], [-5.06, 10.7, 32.09], [-7.5, 7.26, 32.45], [-5.23, 8.1, 30.91], [-7.42, 4.79, 31.26], [-2.03, 7.83, 30.86]], "relaxed_positions_A": [[-10.27, 5.71, 7.81], [-5.84, 9.91, 8.79], [-8.57, 6.54, 8.84], [-8.06, 8.69, 8.47], [-8.67, 11.9, 10.23], [-4.6, 6.26, 10.12], [-8.9, 9.62, 10.36], [-4.47, 8.81, 10.58], [-7.79, 8.91, 12.24], [-8.13, 6.39, 12.42], [-5.61, 9.56, 12.4], [-10.49, 5.46, 12.51], [-4.68, 8.64, 14.27], [-8.88, 9.56, 14.42], [-4.83, 6.38, 14.42], [-8.55, 12.07, 14.58], [-10.28, 5.7, 16.3], [-5.6, 9.56, 16.45], [-8.11, 6.38, 16.45], [-7.96, 8.64, 16.6], [-8.74, 11.83, 18.32], [-4.83, 6.38, 18.48], [-8.88, 9.56, 18.48], [-4.49, 8.89, 18.63], [-7.77, 8.89, 20.35], [-8.11, 6.38, 20.51], [-5.6, 9.56, 20.51], [-10.47, 5.46, 20.66], [-4.68, 8.64, 22.38], [-8.88, 9.56, 22.53], [-4.83, 6.38, 22.53], [-8.55, 12.07, 22.69], [-10.37, 5.79, 24.54], [-5.68, 9.62, 24.58], [-8.15, 6.38, 24.59], [-8.07, 8.68, 24.78], [-8.71, 11.85, 26.61], [-4.85, 6.21, 26.9], [-8.98, 9.52, 26.73], [-4.57, 8.78, 26.81], [-7.86, 8.45, 28.43], [-8.4, 5.95, 28.92], [-5.75, 9.3, 28.72], [-10.83, 5.09, 29.34], [2.85, 5.71, 7.81], [2.27, 3.53, 8.79], [4.55, 6.54, 8.84], [0.04, 2.32, 8.47], [-0.56, 5.52, 10.23], [-11.16, 6.26, 10.12], [-0.79, 3.25, 10.36], [-11.03, 8.81, 10.58], [0.32, 2.53, 12.24], [-0.02, 0.02, 12.42], [2.5, 3.18, 12.4], [2.63, 5.46, 12.51], [-11.24, 8.64, 14.27], [-0.77, 3.19, 14.42], [-11.39, 6.38, 14.42], [-0.44, 5.7, 14.58], [2.84, 5.7, 16.3], [2.51, 3.19, 16.45], [0.0, 0.0, 16.45], [0.14, 2.27, 16.6], [-0.63, 5.46, 18.32], [-11.39, 6.38, 18.48], [-0.77, 3.19, 18.48], [-11.05, 8.89, 18.63], [0.33, 2.51, 20.35], [0.0, 0.0, 20.51], [2.51, 3.19, 20.51], [2.65, 5.46, 20.66], [-11.24, 8.64, 22.38], [-0.77, 3.19, 22.53], [-11.39, 6.38, 22.53], [-0.44, 5.7, 22.69], [2.95, 5.64, 24.36], [-11.94, 9.48, 24.79], [-9.55, 12.74, 24.63], [0.31, 2.26, 24.68], [-0.38, 5.63, 26.17], [-11.31, 6.5, 27.16], [-0.62, 3.4, 26.42], [-11.19, 9.1, 27.23], [0.1, 3.05, 28.53], [-0.44, 0.56, 28.23], [2.16, 3.99, 28.86], [2.22, 6.25, 28.95], [-3.71, 5.71, 7.81], [-4.29, 3.53, 8.79], [-2.01, 6.54, 8.84], [-1.5, 8.69, 8.47], [-7.12, 5.52, 10.23], [1.96, 6.26, 10.12], [-7.35, 3.25, 10.36], [-2.92, 2.44, 10.58], [-1.23, 8.91, 12.24], [-1.57, 6.39, 12.42], [-4.06, 3.18, 12.4], [-3.93, 5.46, 12.51], [-3.14, 2.27, 14.27], [-7.33, 3.19, 14.42], [1.73, 6.38, 14.42], [-7.0, 5.7, 14.58], [-3.72, 5.7, 16.3], [-4.05, 3.19, 16.45], [-1.55, 6.38, 16.45], [-1.4, 8.64, 16.6], [-7.19, 5.46, 18.32], [1.73, 6.38, 18.48], [-7.33, 3.19, 18.48], [-2.95, 2.51, 18.63], [-1.21, 8.89, 20.35], [-1.55, 6.38, 20.51], [-4.05, 3.19, 20.51], [-3.91, 5.46, 20.66], [-3.14, 2.27, 22.38], [-2.32, 9.56, 22.53], [1.73, 6.38, 22.53], [-7.0, 5.7, 22.69], [-3.78, 5.81, 24.47], [-4.25, 3.32, 24.36], [-1.6, 6.47, 24.46], [-1.5, 8.72, 24.65], [-7.29, 5.45, 26.52], [2.03, 6.53, 26.48], [-2.44, 9.56, 26.55], [-2.79, 2.69, 26.36], [-0.99, 8.72, 28.07], [-2.04, 6.12, 27.83], [-4.15, 3.54, 27.88], [-3.86, 5.29, 29.13], [3.12, 6.48, 52.27], [-10.95, 9.8, 51.22], [-13.4, 6.53, 51.3], [-3.75, 4.14, 50.03], [-1.24, 7.28, 50.0], [1.51, 7.73, 49.27], [-1.05, 4.56, 49.22], [2.14, 4.61, 48.48], [-0.31, 1.46, 48.53], [-11.84, 7.89, 47.41], [-9.33, 11.1, 47.41], [-4.33, 1.99, 46.53], [-1.84, 5.19, 46.53], [0.76, 5.73, 45.52], [-1.75, 2.54, 45.52], [1.42, 2.64, 44.69], [3.93, 5.82, 44.69], [-5.25, 2.74, 43.86], [-2.74, 5.92, 43.86], [-0.16, 6.46, 42.87], [-2.66, 3.27, 42.87], [-0.08, 3.81, 41.88], [2.43, 7.0, 41.88], [0.59, 0.72, 41.06], [3.09, 3.9, 41.06], [-1.07, 7.19, 40.23], [-3.58, 4.0, 40.23], [-1.0, 4.54, 39.24], [1.51, 7.72, 39.24], [-0.92, 1.89, 38.25], [1.59, 5.08, 38.25], [-9.9, 11.55, 37.43], [-12.41, 8.36, 37.43], [-1.91, 5.27, 36.6], [-4.41, 2.08, 36.6], [-1.86, 2.59, 35.6], [0.68, 5.8, 35.62], [3.27, 6.31, 34.66], [0.77, 3.12, 34.75], [-10.63, 9.65, 33.97], [-13.13, 6.47, 33.87], [-2.71, 3.09, 32.83], [-0.12, 6.28, 32.89], [2.52, 6.73, 31.9], [-0.06, 3.51, 32.15], [2.59, 3.79, 31.24], [0.04, 0.97, 31.22], [-8.98, 10.8, 30.15], [-4.21, 9.67, 52.27], [-3.62, 6.61, 51.22], [-6.07, 3.34, 51.3], [-11.09, 7.33, 50.03], [-8.57, 10.47, 50.0], [-5.82, 10.92, 49.27], [-8.38, 7.75, 49.22], [-5.2, 7.8, 48.48], [-7.64, 4.65, 48.53], [-4.5, 4.7, 47.41], [-1.99, 7.91, 47.41], [-11.66, 5.18, 46.53], [-9.17, 8.38, 46.53], [-6.58, 8.92, 45.52], [-9.08, 5.73, 45.52], [-5.91, 5.82, 44.69], [-3.4, 9.01, 44.69], [-12.58, 5.92, 43.86], [-10.07, 9.11, 43.86], [-7.49, 9.64, 42.87], [-10.0, 6.46, 42.87], [-7.41, 7.0, 41.88], [-4.91, 10.18, 41.88], [-6.75, 3.9, 41.06], [-4.24, 7.09, 41.06], [-8.4, 10.38, 40.23], [-10.91, 7.19, 40.23], [-8.33, 7.72, 39.24], [-5.82, 10.91, 39.24], [-8.25, 5.08, 38.25], [-5.74, 8.26, 38.25], [-2.57, 8.36, 37.43], [-5.08, 5.17, 37.43], [-9.24, 8.46, 36.6], [-11.75, 5.27, 36.6], [-9.15, 5.8, 35.62], [-6.62, 9.03, 35.62], [-4.04, 9.55, 34.54], [-6.5, 6.36, 34.67], [-3.41, 6.28, 33.57], [-5.85, 3.21, 33.69], [-9.98, 6.69, 33.02], [-7.49, 9.81, 33.02], [-4.94, 10.57, 31.89], [-7.39, 7.14, 32.18], [-5.12, 8.01, 30.7], [-7.32, 4.68, 31.02], [-1.93, 7.75, 30.7]], "largest_force_eV_per_A": 0.042}, "notes_on_the_results": {"warnings": ["In the slab of RbHoSe₂, the elements' potentials have shifted from the bulk's by amounts that differ by 0.34 eV, and their mean places its edges.", "RbHoSe₂'s bare levels, and so the dipole, are those of its partly filled plane, and may be far from a real surface's. So may the line-up, where the crystals hardly bond."]}, "run_times": ["structure search with the learned potential PET-MAD and D3 (228 atoms): 299 s on 16 vCPUs (AMD EPYC).", "r²SCAN+rVV10 potentials and edges of a bulk crystal in our DFT code, 2 runs (4 to 8 atoms): 6 s each on 16 vCPUs (AMD EPYC).", "HSE06 band edges of a bulk crystal in our DFT code (8 atoms): 11 s on 16 vCPUs (AMD EPYC).", "HSE06 band edges of a bulk crystal in our DFT code (4 atoms): 20 s on 16 vCPUs (AMD EPYC).", "r²SCAN+rVV10 relaxation of a slab in our DFT code, 3 runs (96 to 228 atoms): 296 to 2,117 s each on 16 vCPUs (Intel Xeon).", "r²SCAN+rVV10 single point of a slab in our DFT code (228 atoms): 440 s on 60 vCPUs (Intel Xeon).", "r²SCAN+rVV10 single point of a slab in our DFT code, 2 runs (96 to 132 atoms): 241 to 267 s each on 16 vCPUs (Intel Xeon)."]}